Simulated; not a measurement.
{"property": "ideal shear strength", "host": "Rh2Si", "host_structure": "Co2Si-type", "load": "shear on (0 1 0) along [1 0 0]", "series": ["Ideal strengths of Co2Si-type Rh2Si", "The ideal strength of Co2Si-type crystals in shear on (0 1 0) along [1 0 0]"], "definition": "The crystal's (0 1 0) planes, whose normal is z, are sheared evenly towards [1 0 0], which is x, with its atoms and the other five stresses relaxed. The ideal strength is the first peak of the true stress against the engineering strain, along a path that keeps the cell's periodicity and the symmetry that the load leaves. It is an upper bound for a crystal with no defects, and real ones usually fail far below it.", "method": "r²SCAN, PBEsol and RPBE each relaxed the crystal and followed its own path, in VASP 6.6.1 (a patched build), in a cell of 12 atoms with 648 k-points and Methfessel–Paxton smearing of 0.2 eV. All values are from plane waves to 600 eV and the PAW datasets Rh_sv_GW and Si. Stresses were corrected for the basis's Pulay stress. An optimiser of ours relaxed whatever the load's symmetry leaves free, until what was left should change the stress by about 1% or 0.02 GPa, though a point, even the peak, can be some 6% high where the crystal is about to give way. The highest point was then nudged, within that symmetry, and relaxed again more tightly. A fall of under 2% or 0.12 GPa isn't counted as a peak. The peak is the highest calculated point, so its strain can be off by half a step, and its stress can be about 2% low. The runs had no spin, and at the highest stress a start from parallel moments found no lower state. r²SCAN's path was tested near its highest stress, and further back if it was unstable there. The test took the phonons by finite displacements (Phonopy), at Γ alone, and long waves in every direction from the elastic constants under that stress. It misses instabilities at other wavevectors, and any that has healed by that strain. Wavevectors are in the conventional cell's reciprocal vectors. There is no spin–orbit coupling, zero-point motion or temperature.", "known_errors": "On the cases calculated so far, the main method missed its check against published measurements, most of them taken from abstracts or at second hand: a crystal's lowest limit in shear differed from the stress at an indenter's first pop-in by 38% (1.9 GPa) at the median of 22 crystals, and was the higher in 12, and the order was right in 83% of the pairs whose measurements differ by over 30%. In a sample of cases, a finer k-mesh with less smearing moved most peaks by under 1%, but several metals' by up to 7%. Where a curve pauses, the mesh can also decide whether that pause counts as the first peak, and so change the value severalfold. Single points in a second code, our DFT code, on the same structures gave most peak stresses within 2%, and all over 1 GPa within 6%. A metal's first slope is less certain than its peak. ", "peak_stress_GPa": {"r2SCAN": 13.7, "PBEsol": 13.5, "RPBE": 12.0}, "agreement": "The methods span 1.7 GPa, or 13% of their mean size.", "strain_at_the_peak_percent": {"r2SCAN": 14.0, "PBEsol": 13.4, "RPBE": 14.0}, "how_the_path_ends": {"r2SCAN, PBEsol and RPBE": "The stress passes through a smooth peak."}, "earlier_instability": "In r²SCAN no tested phonon or long wave is clearly unstable at a strain of 12.2%, where the stress is 97% of its highest.", "peak_stress_over_modulus_under_this_load_r2SCAN": 0.1, "unstrained_crystal": {"space_group": "Pnma (62)", "conventional_cell_to_which_the_indices_refer": {"r2SCAN": {"a_ang": 5.464, "b_ang": 3.922, "c_ang": 7.359}, "PBEsol": {"a_ang": 5.357, "b_ang": 3.923, "c_ang": 7.401}, "RPBE": {"a_ang": 5.531, "b_ang": 3.975, "c_ang": 7.447}}, "modulus_under_this_load_from_the_elastic_constants_r2SCAN_GPa": 137, "the_same_from_a_parabola_through_the_path's_first_three_points_r2SCAN_GPa": 138, "structure_r2SCAN": {"cell_ang": [[5.464, 0.0, 0.0], [0.0, 0.0, 3.922], [0.0, -7.359, 0.0]], "atoms_ang": ["Rh 0.146 -5.120 0.980", "Rh 2.586 -1.440 2.941", "Rh 5.318 -2.239 2.941", "Rh 2.878 -5.919 0.980", "Rh 0.866 -0.514 0.980", "Rh 1.866 -4.193 2.941", "Rh 4.599 -6.845 2.941", "Rh 3.598 -3.166 0.980", "Si 3.955 -0.784 0.980", "Si 4.241 -4.464 2.941", "Si 1.509 -6.575 2.941", "Si 1.223 -2.895 0.980"]}}, "path_r2SCAN": {"columns": ["strain_percent", "stress_GPa", "energy_meV_per_atom", "volume_change_percent", "strain_along_z_percent", "the_Rh–Rh_bond_that_stretches_most_ang"], "rows": ["0.0 | 0.0 | 0.0 | 0.0 | 0.0 | 2.81", "1.4 | 1.91 | 1.1 | 0.0 | 0.0 | 2.829", "3.5 | 4.7 | 6.8 | 0.1 | 0.2 | 2.86", "7.0 | 8.9 | 26.5 | 0.3 | 0.9 | 2.918", "10.5 | 12.2 | 57.3 | 0.7 | 2.1 | 2.992", "12.2 | 13.2 | 75.6 | 0.9 | 2.8 | 3.037", "14.0 | 13.7 | 94.8 | 1.1 | 3.7 | 3.09", "15.8 | 13.2 | 113.7 | 1.4 | 4.7 | 3.156", "17.5 | 12.6 | 131.6 | 1.6 | 5.8 | 3.215"]}, "tests_of_stability_r2SCAN": {"columns": ["strain_percent", "lowest_phonon", "stiffness_of_the_softest_long_wave_GPa"], "rows": ["12.2 | 2.31 THz at Γ | 27.9"]}, "path_PBEsol_strain_percent_and_stress_GPa": "0.0 0.0; 1.4 1.96; 3.5 4.82; 7.0 9.11; 10.5 12.4; 12.2 13.3; 13.4 13.5; 14.0 13.5; 14.9 13.2; 15.8 12.9; 17.5 12.4", "path_RPBE_strain_percent_and_stress_GPa": "0.0 0.0; 1.4 1.67; 3.5 4.1; 7.0 7.77; 10.5 10.6; 12.2 11.6; 14.0 12.0; 15.8 11.9; 17.5 11.4", "at_the_highest_stress_r2SCAN": {"space_group": "P2_1/c (14)", "stresses_xx_yy_zz_yz_xz_xy_GPa_tension_positive": [0.0, 0.0, 0.02, 0.0, 13.7, 0.0], "bonds_in_the_cell_with_their_lengths_unstrained_and_here_ang": ["2 Rh–Rh: 2.81 to 3.09", "4 Rh–Si: 2.80 to 3.06", "4 Rh–Rh: 2.77 to 3.00", "4 Rh–Si: 2.48 to 2.64", "4 Rh–Si: 2.44 to 2.54", "4 Rh–Rh: 2.80 to 2.89", "4 Rh–Si: 2.41 to 2.42", "8 more sets", "4 Rh–Rh: 2.80 to 2.70", "4 Rh–Rh: 2.77 to 2.67", "2 Rh–Rh: 2.81 to 2.70"], "structure": {"cell_ang": [[5.384, 0.0, 0.0], [0.549, 0.0, 4.066], [0.0, -7.286, 0.0]], "atoms_ang": ["Rh 0.216 -5.100 1.000", "Rh 3.026 -1.456 3.066", "Rh 5.718 -2.187 3.066", "Rh 2.908 -5.830 1.000", "Rh 1.009 -0.544 1.036", "Rh 2.233 -4.187 3.029", "Rh 4.925 -6.743 3.029", "Rh 3.701 -3.099 1.036", "Si 4.012 -0.699 1.010", "Si 4.613 -4.342 3.055", "Si 1.921 -6.588 3.055", "Si 1.320 -2.945 1.010"]}}, "run_times": ["r²SCAN relaxation of the crystal, in VASP (12 atoms): 3,504 s on 32 vCPUs (AMD EPYC).", "r²SCAN relaxations along the path, in VASP, 5 runs (12 atoms): 1,231 to 2,124 s each on 32 vCPUs (AMD EPYC, Intel Xeon).", "r²SCAN single point at the peak, and a trial of moments, in VASP (12 atoms): 918 s on 32 vCPUs (AMD EPYC).", "r²SCAN phonons and stiffness of the unstrained crystal, in VASP (24 atoms): 9,177 s on 32 vCPUs (AMD EPYC).", "r²SCAN phonons and stiffness of the strained crystal, in VASP (12 atoms): 13,255 s on 32 vCPUs (AMD EPYC).", "PBEsol relaxation of the crystal, in VASP (12 atoms): 692 s on 32 vCPUs (AMD EPYC).", "PBEsol relaxations along the path, in VASP, 4 runs (12 atoms): 904 to 1,417 s each on 32 vCPUs (AMD EPYC).", "RPBE relaxation of the crystal, in VASP (12 atoms): 520 s on 32 vCPUs (Intel Xeon).", "RPBE relaxations along the path, in VASP, 3 runs (12 atoms): 857 to 1,406 s each on 32 vCPUs (AMD EPYC, Intel Xeon)."]}